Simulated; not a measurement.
{"formula": "FrCeAuSe3", "space_group": "Cmcm", "property": "Bader charges", "method": {"name": "r²SCAN+rVV10, with Bader's analysis of the density", "program": "our DFT code", "known_error": "In our tests on over 100 crystals, our DFT code's and VASP's mean charges of an element differed by 0.01 e in the median, and by about 0.3 e at most, in perchlorates, where our DFT code's match a calculation with all the electrons."}, "notes": ["Sites are numbered by element in the order of the structure's list, and are given only where an element's atoms differ by 0.05 e or more.", "A Bader charge is not an oxidation state: in a salt it's usually smaller, and in an alloy it also counts how the atoms share the space.", "Our own script averages the atoms' charges, and gives any maximum of the density on a bond between two like atoms of a non-metal or metalloid to those atoms.", "The values leave out spin–orbit coupling.", "The remaining notes are on the crystal's structure and ground state.", "Nearly all the compounds of Fr from which the hull is built are copies of like elements' compounds, so a missing competing phase is likelier than usual.", "r²SCAN leaves the 4f electron of trivalent Ce at the Fermi level, which can make an insulator a metal. A partly filled 4f shell has several states in r²SCAN, and a calculation can end in one that is up to 0.1 eV per atom above the lowest.", "With spin–orbit coupling a gap in r²SCAN+rVV10 is usually too narrow, so it needn't be nearer the real one than the gap without."], "caution": "The crystal's structure or ground state is in some doubt; see the notes after the results.", "values": {"mean_charges_e": {"Fr": 0.81, "Ce": 1.83, "Au": -0.15, "Se": -0.83}, "charges_of_unlike_sites_e": {"Se1": -0.76, "Se2": -0.87}, "mean_basin_volumes_Å3": {"Fr": 40.8, "Ce": 19.2, "Au": 24.2, "Se": 33.2}}, "structure": {"cell": {"a": 4.234, "b": 16.053, "c": 10.811}, "sites": [["Fr", "4c", 0, 0.2541, 0.25], ["Ce", "4a", 0, 0, 0], ["Au", "4c", 0, 0.542, 0.25], ["Se", "4c", 0, 0.9404, 0.25], ["Se", "8f", 0, 0.3809, 0.5427]], "relaxed_in": "r²SCAN+rVV10", "starting_structure": "a guess, made by putting other elements into another crystal's structure, with its cell estimated from like compounds, by learned potentials and a fit to DFT's volumes"}, "ground_state": {"method": "r²SCAN+rVV10", "program": "our DFT code", "energy_above_hull_meV_per_atom": 0, "magnetic_order": "none"}, "notes_on_the_results": {"notes": ["The remaining notes are on the crystal's structure and ground state.", "At its size, the gap in r²SCAN+rVV10 is typically 20 to 40% too narrow, by our tests, and can be under half the real one.", "Its Ce comes out tetravalent, with no moment, which is doubtful in a compound without N, O, F or Cl: in our tests Ce was trivalent in all 30 such compounds that had a gap and a measured structure, though most of their formulas ask for that. So the real crystal, if it exists, may have moments on Ce, and then a narrower gap or none, whatever the method's usual error."]}, "run_times": {"this_property": ["Our DFT code, r²SCAN+rVV10 single point with Bader charges (12 atoms, 120 k-points): 1.9 min on 4 vCPUs (Intel Xeon)."]}}